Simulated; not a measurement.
{"series": "Adsorption of the compounds MMe3 on Si₀.₅Ge₀.₅(100)-(2×1), with one H on each dimer atom, beyond DFT", "what_changes": "the central atom M", "about": "These values are gathered from the members' own records, and the series may have further members that aren't given here. A pair of members is compared in the methods that have both. The methods disagree on it if two put it in opposite orders, each by more than any stated margin, and it's otherwise too close to tell if one is within that margin. Signs are counted likewise. A percentage is null where the mean size is within the margin. Agreement between methods doesn't show that they're right.", "quantities": [{"quantity": "adsorption energy, in eV", "methods_and_checks": ["Plane-wave PAW DFT, with one adsorbate in a periodic slab's cell. A learned potential proposed the poses, r²SCAN+rVV10 relaxed the best, and the other functionals took its lowest structure, which they relaxed again on metals and left as it was elsewhere, so another form may be lower in them. Each value is for the lowest structure found in which the adsorbate stays whole, counted from the clean slab and the free adsorbate, and is negative for binding. A member that reacted in every start, or in effect in its lowest structure, is missing. Reactions weren't searched for and no barrier was calculated, so a member with no remark on a lower product may be only metastable too. Members can also differ in their cell, as each one's coverage shows, and unlike surfaces in their slab's thickness and in how fully they're ended. The methods beyond DFT are single points on r²SCAN+rVV10's structures. The RPA takes the whole slab and PBEsol's orbitals, and rSE adds renormalised single excitations. A CCSD(T)-corrected value is RPA+rSE's on the slab, or failing that r²SCAN+rVV10's, plus CCSD(T)'s difference from it on a capped cluster."], "members": [{"member": "AlMe3", "note": "0.8 per nm²; Al partly bonded to the surface's H at 1.98 Å; counted from the monomer, though its vapour can be largely dimers; the search also met a lower product of a reaction, at -0.95 eV in r²SCAN+rVV10; in r²SCAN+rVV10 its class is unchecked against measurements; in RPA+rSE its class is unchecked against measurements", "RPA+rSE": -0.57, "RPA": -0.42, "r²SCAN+rVV10": -0.55, "rev-vdW-DF2": -0.51, "RPBE-D3": -0.48, "HSE06-D3": -0.68, "ωB97M-V": -0.61}, {"member": "GaMe3", "note": "0.8 per nm²; Ga partly bonded to the surface's H at 2.05 Å; the search also met a lower product of a reaction, at -0.83 eV in r²SCAN+rVV10; in r²SCAN+rVV10 its class is unchecked against measurements; in RPA+rSE its class is unchecked against measurements", "RPA+rSE": -0.52, "RPA": -0.38, "r²SCAN+rVV10": -0.5, "rev-vdW-DF2": -0.45, "RPBE-D3": -0.42, "HSE06-D3": -0.61, "ωB97M-V": -0.54}, {"member": "InMe3", "note": "0.8 per nm²; In partly bonded to the surface's H at 2.22 Å; the search also met a lower product of a reaction, at -0.97 eV in r²SCAN+rVV10; in r²SCAN+rVV10 its class is unchecked against measurements; in RPA+rSE its class is unchecked against measurements", "RPA+rSE": -0.55, "RPA": -0.42, "r²SCAN+rVV10": -0.54, "rev-vdW-DF2": -0.48, "RPBE-D3": -0.44, "HSE06-D3": -0.67, "ωB97M-V": -0.58}], "agreement": {"margin": 0.05, "all methods": {"on_each_member's_sign": {"agree": 3, "disagree": 0}, "on_each_pair's_order": {"agree": 0, "disagree": 0, "too_close_to_tell": 3}}, "RPA against RPA+rSE": {"on_each_member's_sign": {"agree": 3, "disagree": 0}, "on_each_pair's_order": {"agree": 0, "disagree": 0, "too_close_to_tell": 3}, "mean_difference": 0.14, "mean_absolute_difference_as_percent_of_the_mean_size": 25.6, "mean_absolute_difference_in_changes_between_members_as_percent_of_their_mean_size": null}, "r²SCAN+rVV10 against RPA+rSE": {"on_each_member's_sign": {"agree": 3, "disagree": 0}, "on_each_pair's_order": {"agree": 0, "disagree": 0, "too_close_to_tell": 3}, "mean_difference": 0.0167, "mean_absolute_difference_as_percent_of_the_mean_size": 3.0, "mean_absolute_difference_in_changes_between_members_as_percent_of_their_mean_size": null}, "rev-vdW-DF2 against RPA+rSE": {"on_each_member's_sign": {"agree": 3, "disagree": 0}, "on_each_pair's_order": {"agree": 0, "disagree": 0, "too_close_to_tell": 3}, "mean_difference": 0.0667, "mean_absolute_difference_as_percent_of_the_mean_size": 12.2, "mean_absolute_difference_in_changes_between_members_as_percent_of_their_mean_size": null}, "RPBE-D3 against RPA+rSE": {"on_each_member's_sign": {"agree": 3, "disagree": 0}, "on_each_pair's_order": {"agree": 0, "disagree": 0, "too_close_to_tell": 3}, "mean_difference": 0.1, "mean_absolute_difference_as_percent_of_the_mean_size": 18.3, "mean_absolute_difference_in_changes_between_members_as_percent_of_their_mean_size": null}, "HSE06-D3 against RPA+rSE": {"on_each_member's_sign": {"agree": 3, "disagree": 0}, "on_each_pair's_order": {"agree": 0, "disagree": 0, "too_close_to_tell": 3}, "mean_difference": -0.107, "mean_absolute_difference_as_percent_of_the_mean_size": 19.5, "mean_absolute_difference_in_changes_between_members_as_percent_of_their_mean_size": null}, "ωB97M-V against RPA+rSE": {"on_each_member's_sign": {"agree": 3, "disagree": 0}, "on_each_pair's_order": {"agree": 0, "disagree": 0, "too_close_to_tell": 3}, "mean_difference": -0.03, "mean_absolute_difference_as_percent_of_the_mean_size": 5.5, "mean_absolute_difference_in_changes_between_members_as_percent_of_their_mean_size": null}}}]}